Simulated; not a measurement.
{"formula": "La2CuSn3", "space_group": "Fmmm", "property": "orbital make-up of the electronic states", "method": {"name": "r²SCAN, with Löwdin's projections of the states", "program": "our DFT code", "known_error": "In our tests on 61 crystals, our DFT code and VASP agreed within 0.05 eV on a centre and 1 point on a share nine times in ten, but another choice of orbitals often changes a share by 10 to 60% of itself, and typically moves a centre by 0.1 eV, or by 0.3 for an early metal's d and 0.7 for a metal's p."}, "notes": ["Our DFT code projects the states on free atoms' orbitals, made orthogonal by Löwdin's method, and our own script averages over energy, so counts and shares are approximate.", "A shell's centre is the mean energy of the middle 80% of its filled states, over all its element's atoms, and its marks are the means around their 10% and 90% points. Its count includes its share of the bonds, so a formally empty shell has one too.", "Energies are from the Fermi level, and states are counted down to −12 eV, or −17 for La 5d, Sn 5s and Sn 5p. A shell may have gaps between its marks, so its centre is a mean and needn't be a level. Weight in a distant band can pull a mark far out, and the centre too.", "Densities of states are of both spins, and are converged to about 5%, except beside narrow peaks and in dips. Those at the Fermi level are averaged over about 0.1 eV, so beside a steep edge they take in its tail.", "The rest of the states lies in shells that aren't named, such as most elements' outer s, or in no orbital, as between the atoms. Most metals' empty p shells aren't projected on, so their neighbours' counts and shares take in part of that weight.", "The d shell of La is wide enough to take in part of the neighbours' states, so its weight in the filled states and at the Fermi level can be too high.", "The f shell of La is empty in the free atom, so its count is mixed in from other states, and its weight in the filled states and at the Fermi level depends much on the projection.", "These states are calculated without spin–orbit coupling, which would split Sn 5p."], "structure": {"cell": {"a": 9.219, "b": 8.954, "c": 15.942}, "sites": [["La", "8f", 0.25, 0.25, 0.25], ["La", "8h", 0, 0.2398, 0], ["Cu", "8i", 0, 0, 0.3306], ["Sn", "8i", 0, 0, 0.1736], ["Sn", "16n", 0.2295, 0, 0.4121]], "relaxed_in": "r²SCAN", "starting_structure": "a guess, made by putting other elements into a known structure and scaling its cell"}, "values": {"filled_shells": {"La 5d": {"electrons_per_atom": 2.2, "centre_eV": -1.99, "lower_mark_eV": -6.7, "upper_mark_eV": -0.3}, "La 4f": {"electrons_per_atom": 0.1, "centre_eV": -1.68, "lower_mark_eV": -4.8, "upper_mark_eV": -0.2}, "Cu 3d": {"electrons_per_atom": 9.7, "centre_eV": -3.34, "lower_mark_eV": -3.9, "upper_mark_eV": -2.6}, "Sn 5s": {"electrons_per_atom": 1.3, "centre_eV": -7.94, "lower_mark_eV": -9.6, "upper_mark_eV": -4.2}, "Sn 5p": {"electrons_per_atom": 2.9, "centre_eV": -2.7, "lower_mark_eV": -6.0, "upper_mark_eV": -1.0}}, "states_at_the_fermi_level_per_eV_per_atom": 0.36, "mean_states_per_eV_per_atom_in_ranges_from_the_fermi_level": {"−1.5 to 0 eV": 0.53, "−0.3 to 0 eV": 0.39, "0 to 0.3 eV": 0.36, "0 to 1.5 eV": 0.72}, "shares_at_the_fermi_level_percent": {"La 5d": 64, "Sn 5p": 18, "La 4f": 6, "Cu 3d": 3, "Sn 5s": 3, "the rest": 6}, "states_at_the_fermi_level_per_eV_per_atom_of_its_element": {"La 5d": 0.69, "La 4f": 0.062, "Cu 3d": 0.066, "Sn 5s": 0.021, "Sn 5p": 0.13}}, "ground_state": {"method": "r²SCAN", "program": "our DFT code", "energy_above_hull_meV_per_atom": 27, "magnetic_order": "none"}, "notes_on_the_results": {"notes": ["Within 1.5 eV of the Fermi level the density of states, per eV and atom and averaged over about 0.1 eV, is highest (1.76) at the upper end of that range. Within 1.5 eV of the Fermi level it is lowest (0.28) at +0.50 eV."]}, "run_times": {"this_property": ["Our DFT code, r²SCAN single point with density of states (12 atoms, 6×6×6 k-mesh, 11×11×11 k-mesh for the density of states): 47 s on 16 vCPUs (AMD EPYC)."]}}